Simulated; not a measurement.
{"series": "On the (10-14) face of a dichloride of the CdCl₂ type, a metal atom takes 1 CO", "what_changes": "the compound", "about": "These values are gathered from the members' own records, and the series may have further members that aren't given here. A pair of members is compared in the methods that have both. The methods disagree on it if two put it in opposite orders, each by more than any stated margin, and it's otherwise too close to tell if one is within that margin. Signs are counted likewise. A percentage is null where the mean size is within the margin. Agreement between methods doesn't show that they're right.", "quantities": [{"quantity": "the energy to take up the last ligand, in eV", "methods_and_checks": ["A model of a step in thermal atomic layer etching. Materials and reagents are varied systematically, so this pair needn't be a known or workable etch. Each value is the energy of its equation's right side less the left, so a large positive one is a very unfavourable step. What isn't in square brackets is a gas. Each gas is the one written molecule, though some would condense or form dimers, as those of Al and Ga do strongly. Plane-wave PAW DFT, with no zero-point terms. Learned potentials proposed the structures, r²SCAN+rVV10 converged them, and any other method is a single point on those. RPBE has no dispersion term, so can put a state that dispersion binds, as it does a large adsorbed molecule, far too high. This sort of step hasn't been checked against measurements on surfaces. With two or more ligands on the atom, one search alone can miss a far lower form. "], "members": [{"member": "CoCl₂", "note": "[surface] + CO → [Co with 1 CO]. In r²SCAN+rVV10 another spin of the surface lies within 0.3 eV, which the other methods didn't calculate and may prefer. HSE06-D3(BJ) is less sure here.", "r²SCAN+rVV10": -0.63, "HSE06-D3(BJ)": -0.41, "rev-vdW-DF2": -0.68, "RPBE": -0.29, "ωB97M-V": -0.3}, {"member": "FeCl₂", "note": "[surface] + CO → [Fe with 1 CO]. In r²SCAN+rVV10 another spin of the surface lies within 0.3 eV, which the other methods didn't calculate and may prefer. HSE06-D3(BJ), RPBE and rev-vdW-DF2 are less sure here. Its own record lists a doubt.", "r²SCAN+rVV10": -0.61, "HSE06-D3(BJ)": -0.42, "rev-vdW-DF2": -0.55, "RPBE": -0.23}, {"member": "MgCl₂", "note": "[surface] + CO → [Mg with 1 CO].", "r²SCAN+rVV10": -0.44, "HSE06-D3(BJ)": -0.42, "rev-vdW-DF2": -0.38, "RPBE": -0.13, "ωB97M-V": -0.39}, {"member": "MnCl₂", "note": "[surface] + CO → [Mn with 1 CO].", "r²SCAN+rVV10": -0.42, "HSE06-D3(BJ)": -0.37, "rev-vdW-DF2": -0.37, "RPBE": -0.09, "ωB97M-V": -0.36}, {"member": "NiCl₂", "note": "[surface] + CO → [Ni with 1 CO].", "r²SCAN+rVV10": -0.76, "HSE06-D3(BJ)": -0.54, "rev-vdW-DF2": -0.78, "RPBE": -0.38, "ωB97M-V": -0.44}], "agreement": {"margin": 0.03, "all methods but RPBE": {"on_each_member's_sign": {"agree": 5, "disagree": 0}, "on_each_pair's_order": {"agree": 5, "disagree": 2, "too_close_to_tell": 3}}, "all methods": {"on_each_member's_sign": {"agree": 5, "disagree": 0}, "on_each_pair's_order": {"agree": 5, "disagree": 2, "too_close_to_tell": 3}}, "HSE06-D3(BJ) against r²SCAN+rVV10": {"on_each_member's_sign": {"agree": 5, "disagree": 0}, "on_each_pair's_order": {"agree": 6, "disagree": 0, "too_close_to_tell": 4}, "mean_difference": 0.14, "mean_absolute_difference_as_percent_of_the_mean_size": 24.5, "mean_absolute_difference_in_changes_between_members_as_percent_of_their_mean_size": 65.5}, "rev-vdW-DF2 against r²SCAN+rVV10": {"on_each_member's_sign": {"agree": 5, "disagree": 0}, "on_each_pair's_order": {"agree": 8, "disagree": 0, "too_close_to_tell": 2}, "mean_difference": 0.02, "mean_absolute_difference_as_percent_of_the_mean_size": 8.4, "mean_absolute_difference_in_changes_between_members_as_percent_of_their_mean_size": 34.5}, "ωB97M-V against r²SCAN+rVV10": {"on_each_member's_sign": {"agree": 4, "disagree": 0}, "on_each_pair's_order": {"agree": 3, "disagree": 2, "too_close_to_tell": 1}, "mean_difference": 0.19, "mean_absolute_difference_as_percent_of_the_mean_size": 33.8, "mean_absolute_difference_in_changes_between_members_as_percent_of_their_mean_size": 90.9}, "RPBE against r²SCAN+rVV10": {"on_each_member's_sign": {"agree": 5, "disagree": 0}, "on_each_pair's_order": {"agree": 8, "disagree": 0, "too_close_to_tell": 2}, "mean_difference": 0.348, "mean_absolute_difference_as_percent_of_the_mean_size": 60.8, "mean_absolute_difference_in_changes_between_members_as_percent_of_their_mean_size": 21.8}}}, {"quantity": "the energy for the atom to leave with its ligands, in eV", "methods_and_checks": ["A model of a step in thermal atomic layer etching. Materials and reagents are varied systematically, so this pair needn't be a known or workable etch. Each value is the energy of its equation's right side less the left, so a large positive one is a very unfavourable step. What isn't in square brackets is a gas. Each gas is the one written molecule, though some would condense or form dimers, as those of Al and Ga do strongly. Plane-wave PAW DFT, with no zero-point terms. Learned potentials proposed the structures, r²SCAN+rVV10 converged them, and any other method is a single point on those. RPBE has no dispersion term, so can put a state that dispersion binds, as it does a large adsorbed molecule, far too high. This sort of step hasn't been checked against measurements on surfaces. With two or more ligands on the atom, one search alone can miss a far lower form. "], "members": [{"member": "CoCl₂", "note": "[Co with 1 CO] → [vacancy] + CoCl₂(CO). In r²SCAN+rVV10 another spin of the surface lies within 0.3 eV, which the other methods didn't calculate and may prefer. In r²SCAN+rVV10 another spin of CoCl₂(CO) lies within 0.3 eV, which the other methods didn't calculate and may prefer. The Co ion's spin changes, on which methods differ much. HSE06-D3(BJ) is less sure here.", "r²SCAN+rVV10": 2.69, "HSE06-D3(BJ)": 3.36, "rev-vdW-DF2": 1.61, "RPBE": 0.35, "ωB97M-V": 3.63}, {"member": "FeCl₂", "note": "[Fe with 1 CO] → [vacancy] + FeCl₂(CO). In r²SCAN+rVV10 another spin of the surface lies within 0.3 eV, which the other methods didn't calculate and may prefer. HSE06-D3(BJ), RPBE and rev-vdW-DF2 are less sure here. Its own record lists a doubt.", "r²SCAN+rVV10": 2.07, "HSE06-D3(BJ)": 3.37, "rev-vdW-DF2": 1.1, "RPBE": -0.3}, {"member": "MgCl₂", "note": "[Mg with 1 CO] → [vacancy] + MgCl₂(CO).", "r²SCAN+rVV10": 3.34, "HSE06-D3(BJ)": 3.44, "rev-vdW-DF2": 3.03, "RPBE": 1.8, "ωB97M-V": 3.39}, {"member": "MnCl₂", "note": "[Mn with 1 CO] → [vacancy] + MnCl₂(CO).", "r²SCAN+rVV10": 2.84, "HSE06-D3(BJ)": 3.04, "rev-vdW-DF2": 2.31, "RPBE": 0.94, "ωB97M-V": 3.12}, {"member": "NiCl₂", "note": "[Ni with 1 CO] → [vacancy] + NiCl₂(CO). In r²SCAN+rVV10 another spin of NiCl₂(CO) lies within 0.3 eV, which the other methods didn't calculate and may prefer.", "r²SCAN+rVV10": 3.3, "HSE06-D3(BJ)": 3.26, "rev-vdW-DF2": 2.67, "RPBE": 1.12, "ωB97M-V": 3.51}], "agreement": {"margin": 0.03, "all methods but RPBE": {"on_each_member's_sign": {"agree": 5, "disagree": 0}, "on_each_pair's_order": {"agree": 3, "disagree": 6, "too_close_to_tell": 1}}, "all methods": {"on_each_member's_sign": {"agree": 4, "disagree": 1}, "on_each_pair's_order": {"agree": 3, "disagree": 6, "too_close_to_tell": 1}}, "HSE06-D3(BJ) against r²SCAN+rVV10": {"on_each_member's_sign": {"agree": 5, "disagree": 0}, "on_each_pair's_order": {"agree": 5, "disagree": 4, "too_close_to_tell": 1}, "mean_difference": 0.446, "mean_absolute_difference_as_percent_of_the_mean_size": 16.2, "mean_absolute_difference_in_changes_between_members_as_percent_of_their_mean_size": 103.2}, "rev-vdW-DF2 against r²SCAN+rVV10": {"on_each_member's_sign": {"agree": 5, "disagree": 0}, "on_each_pair's_order": {"agree": 10, "disagree": 0}, "mean_difference": -0.704, "mean_absolute_difference_as_percent_of_the_mean_size": 24.7, "mean_absolute_difference_in_changes_between_members_as_percent_of_their_mean_size": 62.9}, "ωB97M-V against r²SCAN+rVV10": {"on_each_member's_sign": {"agree": 4, "disagree": 0}, "on_each_pair's_order": {"agree": 2, "disagree": 4}, "mean_difference": 0.37, "mean_absolute_difference_as_percent_of_the_mean_size": 12.2, "mean_absolute_difference_in_changes_between_members_as_percent_of_their_mean_size": 113.7}, "RPBE against r²SCAN+rVV10": {"on_each_member's_sign": {"agree": 4, "disagree": 1}, "on_each_pair's_order": {"agree": 10, "disagree": 0}, "mean_difference": -2.07, "mean_absolute_difference_as_percent_of_the_mean_size": 72.5, "mean_absolute_difference_in_changes_between_members_as_percent_of_their_mean_size": 66.7}}}, {"quantity": "the energy of the whole removal from this site, in eV", "methods_and_checks": ["A model of a step in thermal atomic layer etching. Materials and reagents are varied systematically, so this pair needn't be a known or workable etch. Each value is the energy of its equation's right side less the left, so a large positive one is a very unfavourable step. What isn't in square brackets is a gas. Each gas is the one written molecule, though some would condense or form dimers, as those of Al and Ga do strongly. Plane-wave PAW DFT, with no zero-point terms. Learned potentials proposed the structures, r²SCAN+rVV10 converged them, and any other method is a single point on those. RPBE has no dispersion term, so can put a state that dispersion binds, as it does a large adsorbed molecule, far too high. This sort of step hasn't been checked against measurements on surfaces. With two or more ligands on the atom, one search alone can miss a far lower form. "], "members": [{"member": "CoCl₂", "note": "[surface] + CO → [vacancy] + CoCl₂(CO). In r²SCAN+rVV10 another spin of CoCl₂(CO) lies within 0.3 eV, which the other methods didn't calculate and may prefer. The Co ion's spin changes, on which methods differ much. HSE06-D3(BJ) is less sure here.", "r²SCAN+rVV10": 2.06, "HSE06-D3(BJ)": 2.95, "rev-vdW-DF2": 0.93, "RPBE": 0.06, "ωB97M-V": 3.33}, {"member": "FeCl₂", "note": "[surface] + CO → [vacancy] + FeCl₂(CO). HSE06-D3(BJ), RPBE and rev-vdW-DF2 are less sure here. Its own record lists a doubt.", "r²SCAN+rVV10": 1.46, "HSE06-D3(BJ)": 2.95, "rev-vdW-DF2": 0.55, "RPBE": -0.53}, {"member": "MgCl₂", "note": "[surface] + CO → [vacancy] + MgCl₂(CO).", "r²SCAN+rVV10": 2.9, "HSE06-D3(BJ)": 3.03, "rev-vdW-DF2": 2.65, "RPBE": 1.67, "ωB97M-V": 3.0}, {"member": "MnCl₂", "note": "[surface] + CO → [vacancy] + MnCl₂(CO).", "r²SCAN+rVV10": 2.42, "HSE06-D3(BJ)": 2.67, "rev-vdW-DF2": 1.94, "RPBE": 0.85, "ωB97M-V": 2.76}, {"member": "NiCl₂", "note": "[surface] + CO → [vacancy] + NiCl₂(CO). In r²SCAN+rVV10 another spin of NiCl₂(CO) lies within 0.3 eV, which the other methods didn't calculate and may prefer.", "r²SCAN+rVV10": 2.54, "HSE06-D3(BJ)": 2.73, "rev-vdW-DF2": 1.89, "RPBE": 0.74, "ωB97M-V": 3.07}], "agreement": {"margin": 0.03, "all methods but RPBE": {"on_each_member's_sign": {"agree": 5, "disagree": 0}, "on_each_pair's_order": {"agree": 2, "disagree": 7, "too_close_to_tell": 1}}, "all methods": {"on_each_member's_sign": {"agree": 4, "disagree": 1}, "on_each_pair's_order": {"agree": 2, "disagree": 7, "too_close_to_tell": 1}}, "HSE06-D3(BJ) against r²SCAN+rVV10": {"on_each_member's_sign": {"agree": 5, "disagree": 0}, "on_each_pair's_order": {"agree": 5, "disagree": 4, "too_close_to_tell": 1}, "mean_difference": 0.59, "mean_absolute_difference_as_percent_of_the_mean_size": 25.9, "mean_absolute_difference_in_changes_between_members_as_percent_of_their_mean_size": 101.8}, "rev-vdW-DF2 against r²SCAN+rVV10": {"on_each_member's_sign": {"agree": 5, "disagree": 0}, "on_each_pair's_order": {"agree": 9, "disagree": 1}, "mean_difference": -0.684, "mean_absolute_difference_as_percent_of_the_mean_size": 30.1, "mean_absolute_difference_in_changes_between_members_as_percent_of_their_mean_size": 65.2}, "ωB97M-V against r²SCAN+rVV10": {"on_each_member's_sign": {"agree": 4, "disagree": 0}, "on_each_pair's_order": {"agree": 2, "disagree": 4}, "mean_difference": 0.56, "mean_absolute_difference_as_percent_of_the_mean_size": 22.6, "mean_absolute_difference_in_changes_between_members_as_percent_of_their_mean_size": 140.2}, "RPBE against r²SCAN+rVV10": {"on_each_member's_sign": {"agree": 4, "disagree": 1}, "on_each_pair's_order": {"agree": 9, "disagree": 1}, "mean_difference": -1.72, "mean_absolute_difference_as_percent_of_the_mean_size": 75.5, "mean_absolute_difference_in_changes_between_members_as_percent_of_their_mean_size": 58.3}}}, {"quantity": "the energy of the whole removal from the bulk crystal, in eV", "methods_and_checks": ["A model of a step in thermal atomic layer etching. Materials and reagents are varied systematically, so this pair needn't be a known or workable etch. Each value is the energy of its equation's right side less the left, so a large positive one is a very unfavourable step. What isn't in square brackets is a gas. Each gas is the one written molecule, though some would condense or form dimers, as those of Al and Ga do strongly. Plane-wave PAW DFT, with no zero-point terms. Learned potentials proposed the structures, r²SCAN+rVV10 converged them, and any other method is a single point on those. RPBE has no dispersion term, so can put a state that dispersion binds, as it does a large adsorbed molecule, far too high. This sort of step hasn't been checked against measurements on surfaces. With two or more ligands on the atom, one search alone can miss a far lower form. "], "members": [{"member": "CoCl₂", "note": "[Co's share of the crystal] + CO → CoCl₂(CO). In r²SCAN+rVV10 another spin of CoCl₂(CO) lies within 0.3 eV, which the other methods didn't calculate and may prefer. The Co ion's spin changes, on which methods differ much.", "r²SCAN+rVV10": 1.51, "HSE06-D3(BJ)": 2.28, "rev-vdW-DF2": 0.69, "RPBE": -0.05, "ωB97M-V": 2.6}, {"member": "FeCl₂", "note": "[Fe's share of the crystal] + CO → FeCl₂(CO). Its own record lists a doubt.", "r²SCAN+rVV10": 1.2, "HSE06-D3(BJ)": 1.66, "rev-vdW-DF2": 0.92, "RPBE": -0.04}, {"member": "MgCl₂", "note": "[Mg's share of the crystal] + CO → MgCl₂(CO).", "r²SCAN+rVV10": 2.22, "HSE06-D3(BJ)": 2.33, "rev-vdW-DF2": 1.99, "RPBE": 1.21, "ωB97M-V": 2.31}, {"member": "MnCl₂", "note": "[Mn's share of the crystal] + CO → MnCl₂(CO).", "r²SCAN+rVV10": 1.9, "HSE06-D3(BJ)": 2.07, "rev-vdW-DF2": 1.53, "RPBE": 0.65, "ωB97M-V": 2.15}, {"member": "NiCl₂", "note": "[Ni's share of the crystal] + CO → NiCl₂(CO). In r²SCAN+rVV10 another spin of NiCl₂(CO) lies within 0.3 eV, which the other methods didn't calculate and may prefer.", "r²SCAN+rVV10": 1.73, "HSE06-D3(BJ)": 1.98, "rev-vdW-DF2": 1.18, "RPBE": 0.24, "ωB97M-V": 2.22}], "agreement": {"margin": 0.03, "all methods but RPBE": {"on_each_member's_sign": {"agree": 5, "disagree": 0}, "on_each_pair's_order": {"agree": 5, "disagree": 5}}, "all methods": {"on_each_member's_sign": {"agree": 3, "disagree": 2}, "on_each_pair's_order": {"agree": 5, "disagree": 5}}, "HSE06-D3(BJ) against r²SCAN+rVV10": {"on_each_member's_sign": {"agree": 5, "disagree": 0}, "on_each_pair's_order": {"agree": 8, "disagree": 2}, "mean_difference": 0.352, "mean_absolute_difference_as_percent_of_the_mean_size": 20.6, "mean_absolute_difference_in_changes_between_members_as_percent_of_their_mean_size": 66.3}, "rev-vdW-DF2 against r²SCAN+rVV10": {"on_each_member's_sign": {"agree": 5, "disagree": 0}, "on_each_pair's_order": {"agree": 9, "disagree": 1}, "mean_difference": -0.45, "mean_absolute_difference_as_percent_of_the_mean_size": 26.3, "mean_absolute_difference_in_changes_between_members_as_percent_of_their_mean_size": 59.7}, "ωB97M-V against r²SCAN+rVV10": {"on_each_member's_sign": {"agree": 4, "disagree": 0}, "on_each_pair's_order": {"agree": 2, "disagree": 4}, "mean_difference": 0.48, "mean_absolute_difference_as_percent_of_the_mean_size": 26.1, "mean_absolute_difference_in_changes_between_members_as_percent_of_their_mean_size": 140.9}, "RPBE against r²SCAN+rVV10": {"on_each_member's_sign": {"agree": 3, "disagree": 2}, "on_each_pair's_order": {"agree": 9, "disagree": 0, "too_close_to_tell": 1}, "mean_difference": -1.31, "mean_absolute_difference_as_percent_of_the_mean_size": 76.5, "mean_absolute_difference_in_changes_between_members_as_percent_of_their_mean_size": 55.6}}}]}